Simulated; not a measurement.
{"material": "Fm-3m GeTe(100) on F-43m InSb(100)", "family": "junctions of semiconductors and insulators", "design": {"substrate": "InSb", "film": "GeTe Fm-3m", "fit": 1}, "method": "One abrupt interface between two stoichiometric slabs in vacuum, at 0 K, with the film strained to the substrate. Indices are on the axes of each space group's standard setting. Each crystal was relaxed beforehand in r²SCAN+rVV10 in VASP. The learned potential PET-MAD ranked its faces and endings, and with D3 chose the arrangement, and but for magnetic metals and some other magnets set the film's thinning and inner displacements and each slab's far face, which DFT holds as they are. r²SCAN+rVV10 in our DFT code (PAW, 480 eV, dipole correction) relaxed up to 6 Å on each side of the interface, and the same atoms of each slab alone, for up to three pairs of endings. The values are those of the pair with the highest work of separation less the cost of its two cuts, which is the potential's less what the bare slabs gain in DFT. Band edges are those of the unstrained bulk crystals in HSE06, plus any spin–orbit shift from r²SCAN in VASP, lined up by the atoms' potentials in each slab's middle, and followed to the interface along any field there.", "check_against_measurements": {"summary": "The valence offsets were compared with published measurements on 103 pairs, whatever face was measured, and the conduction offsets on 40, many of them derived from measured gaps. They were 0.91 and 0.93 eV off (root mean square). Half of the valence offsets were within 0.38 eV, but 19 missed by over 1 eV, and the worst by 3.9 eV. Sorted afterwards, those with a face that is said to be made neutral by a partly filled plane, or with a warning of a field, did no better than predicting no change, and those with a gap of over 6 eV were about 1.2 eV off. The work and the dipole are unchecked. About a fifth of the library was added after this comparison: most of its magnets, ordered alloys and semimetals, every crystal of over 24 atoms, and those with Pr, Nd or a noble gas.", "properties": {"valence offset": {"bar": "missed, with a mean error in a change of 0.92 eV, against a bar of 0.35 and 1.76 for predicting no change", "least_change_taken_as_resolved": "0.95 eV"}, "conduction offset": {"bar": "missed, with a mean error in a change of 0.70 eV, against a bar of 0.35 and 1.42 for predicting no change", "least_change_taken_as_resolved": "0.95 eV"}}}, "known_limit": "Our DFT code often warns that a k-mesh, which is shifted off Γ, lacks the crystal's symmetry. For 107 bulk crystals with that warning, the HSE06 gaps were within 0.1 eV of VASP's. Its effect on the slabs is untested.", "warnings": ["Spin–orbit coupling may close or invert GeTe's gap, which these edges don't allow for, so they may be out by a few tenths of an eV.", "Nothing tests how far the two crystals would react in time, or whether this interface could be grown. Other faces, endings or oxygen contents can give very different values."], "caution": "Some of these results are doubtful; see the notes after them.", "substrate": {"formula": "InSb", "space_group": "F-43m", "lattice_lengths_A": [6.528, 6.528, 6.528], "face": "(100)", "cells_in_the_ending": 2, "outer_planes_before_relaxing": "In, Sb₂ at 1.6 Å", "on_the_relaxed_bare_face": "each element's outermost atom lies at a depth of 0.0 Å for In and 0.1 Å for Sb", "hse06_gap_eV": 0.09, "r2scan_rvv10_gap_without_spin_orbit_coupling_eV": 0.09, "spin_orbit_coupling_included": true, "bare_ionisation_energy_eV": 4.43, "bare_electron_affinity_eV": 4.34}, "film": {"formula": "GeTe", "space_group": "Fm-3m", "lattice_lengths_A": [5.945, 5.945, 5.945], "face": "(100)", "cells_in_the_ending": 1, "outer_planes_before_relaxing": "GeTe, GeTe at 3.0 Å", "on_the_relaxed_bare_face": "each element's outermost atom lies at a depth of 0.0 Å for Te and 0.2 Å for Ge", "note": "The lattice lengths are the unstrained crystal's, and the bare levels the strained film's.", "hse06_gap_eV": 0.28, "r2scan_rvv10_gap_without_spin_orbit_coupling_eV": 0.12, "spin_orbit_coupling_included": true, "bare_ionisation_energy_eV": 4.29, "bare_electron_affinity_eV": 4.01}, "fit": "5 cells of GeTe(100) on 4 of InSb(100), with [031] along [01-1], in 85.2 Å² and 136 atoms; the film is strained by −1.8% and −1.8% in the plane and +0.1% along its normal", "values": {"valence_offset_eV": 0.17, "conduction_offset_eV": 0.36, "work_of_separation_J_per_m2": 0.49, "shortest_distance_across_A": 2.88, "interface_dipole_eV": 0.04, "alignment": "a broken gap (type III), with the lower conduction edge in InSb and the higher valence edge in GeTe"}, "standard_errors": {"valence_offset_eV": 0.2, "conduction_offset_eV": 0.2, "interface_dipole_eV": 0.2}, "definitions": {"valence_offset_eV": "The film's valence edge less the substrate's.", "conduction_offset_eV": "The film's conduction edge less the substrate's.", "work_of_separation_J_per_m2": "The energy to part the interface into two relaxed slabs, with the film still strained.", "shortest_distance_across_A": "The shortest distance between an atom of the substrate and one of the film.", "interface_dipole_eV": "How far joining raises the film's levels against the substrate's, from where a common vacuum level puts them.", "standard_errors": "Rough allowances for tied endings, a field in a slab, charge in r²SCAN's bands or a semimetal's gap on the k-mesh. They aren't statistical, and leave out the method's own error."}, "search": ["the learned potential PET-MAD, with D3's dispersion, relaxed 32 placings of 2 pairs of endings, and has a work of separation of 0.52 J/m² for this one", "InSb(100) is made neutral by a partly filled outer plane, and ends, before relaxing and in 2 cells of its face, in In, Sb₂ at 1.6 Å", "GeTe ends, before relaxing and in one cell of its face, in GeTe, GeTe at 3.0 Å"], "other_endings": ["in the same DFT with InSb ending in Sb, In₂ at 1.6 Å, which ranks 0.07 J/m² behind: valence offset +0.51 eV, conduction offset +0.70 eV, dipole +0.45 eV and work of separation 0.65 J/m², with a bare ionisation energy of 4.36 eV for InSb and Ge–In nearest across (its joined cell's furthest atom, of In, moved 2.46 Å; less sure, for charge in r²SCAN's own bands, a rearranged joined cell and a rearranged bare slab)"], "bonding": "shortest distance across 2.88 Å (Ge–Sb, the film's atom first); contacts within 1.17 times their covalent radii and 0.7 Å of both atoms' shortest: Ge–Sb 2.3 per nm² at 2.88–2.92 Å, Ge–In 1.2 per nm² at 2.97 Å, Te–In 2.3 per nm² at 3.00–3.01 Å", "structure": {"cell_A": [[0.0, 9.231, 0.0], [-9.231, 0.0, 0.0], [0.0, 0.0, 57.6]], "symbols": "In Sb Sb In In Sb Sb In In Sb Sb In In Sb Sb In In Sb Sb In In Sb Sb In In Sb Sb In In Sb Sb In In Sb Sb In In Sb Sb In In Sb Sb In In Sb Sb In In Sb Sb In In Sb Sb In Ge Te Ge Te Ge Te Ge Te Ge Te Ge Te Ge Te Ge Te Ge Te Ge Te Ge Te Ge Te Ge Te Ge Te Ge Te Ge Te Ge Te Ge Te Ge Te Ge Te Ge Te Ge Te Ge Te Ge Te Ge Te Ge Te Ge Te Ge Te Ge Te Ge Te Ge Te Ge Te Ge Te Ge Te Ge Te Ge Te Ge Te Ge Te Ge Te Ge Te", "substrate_atoms": 56, "positions_from_the_learned_potential_A": [[-2.29, 6.9, 6.94], [-0.36, 2.31, 6.91], [-8.83, 6.92, 6.91], [-9.23, 9.23, 8.61], [-9.23, 4.61, 8.6], [-6.92, 4.6, 10.26], [-2.3, 4.63, 10.26], [-2.31, 6.92, 11.88], [-2.31, 2.31, 11.88], [-9.23, 2.31, 13.51], [-9.23, 6.92, 13.51], [-0.0, 0.0, 15.14], [0.0, 4.62, 15.14], [-6.92, 4.62, 16.77], [-2.31, 4.62, 16.77], [-6.92, 2.31, 18.4], [-2.31, 2.31, 18.4], [-0.0, 2.31, 20.04], [0.0, 6.92, 20.04], [-0.0, 0.0, 21.67], [0.0, 4.62, 21.67], [-6.94, 4.62, 23.3], [-2.29, 4.67, 23.28], [-6.94, 2.3, 24.93], [-6.95, 6.93, 24.95], [-0.06, 1.88, 26.49], [-9.23, 7.27, 26.67], [-9.05, 4.53, 27.27], [-6.9, 2.29, 6.94], [-4.98, 6.92, 6.91], [-4.21, 2.31, 6.91], [-4.61, 4.61, 8.61], [-4.61, 9.23, 8.6], [-2.3, 9.22, 10.26], [-6.92, 0.01, 10.26], [-6.92, 2.31, 11.88], [-6.92, 6.92, 11.88], [-4.62, 6.92, 13.51], [-4.62, 2.31, 13.51], [-4.62, 4.62, 15.14], [-4.62, 0.0, 15.14], [-2.31, 0.0, 16.77], [-6.92, 0.0, 16.77], [-2.31, 6.92, 18.4], [-6.92, 6.92, 18.4], [-4.62, 6.92, 20.04], [-4.62, 2.31, 20.04], [-4.62, 4.62, 21.67], [-4.62, 0.0, 21.67], [-2.32, 9.23, 23.28], [-6.9, 9.22, 23.29], [-2.29, 6.96, 24.98], [-2.34, 2.33, 24.86], [-4.61, 6.67, 26.61], [-4.61, 2.76, 26.51], [-4.67, 0.13, 27.41], [-8.61, 1.38, 50.49], [-2.05, 2.09, 50.69], [-2.12, 2.22, 47.83], [-8.52, 1.17, 47.71], [-8.55, 1.24, 44.71], [-2.09, 2.16, 44.71], [-2.09, 2.16, 41.73], [-8.55, 1.24, 41.73], [-8.55, 1.24, 38.75], [-2.09, 2.16, 38.75], [-2.09, 2.16, 35.78], [-8.55, 1.24, 35.78], [-8.6, 1.29, 32.69], [-2.07, 2.12, 32.75], [-2.23, 2.35, 29.95], [-8.57, 1.23, 29.87], [-4.92, 3.23, 50.49], [-7.59, 3.93, 50.69], [-7.65, 4.06, 47.83], [-4.83, 3.02, 47.71], [-4.86, 3.08, 44.71], [-7.62, 4.01, 44.71], [-7.62, 4.01, 41.73], [-4.86, 3.08, 41.73], [-4.86, 3.08, 38.75], [-7.62, 4.01, 38.75], [-7.62, 4.01, 35.78], [-4.86, 3.08, 35.78], [-4.93, 3.22, 32.75], [-7.62, 3.96, 32.78], [-7.71, 4.24, 29.78], [-4.91, 3.13, 29.99], [-6.76, 6.92, 50.49], [-0.2, 7.63, 50.69], [-0.27, 7.76, 47.83], [-6.67, 6.71, 47.71], [-6.7, 6.78, 44.71], [-0.24, 7.7, 44.71], [-0.24, 7.7, 41.73], [-6.7, 6.78, 41.73], [-6.7, 6.78, 38.75], [-0.24, 7.7, 38.75], [-0.24, 7.7, 35.78], [-6.7, 6.78, 35.78], [-6.74, 6.85, 32.74], [-0.21, 7.66, 32.83], [-0.23, 7.8, 29.52], [-6.7, 6.79, 29.93], [-3.07, 8.76, 50.49], [-5.74, 0.24, 50.69], [-5.81, 0.37, 47.83], [-2.98, 8.56, 47.71], [-3.01, 8.62, 44.71], [-5.78, 0.32, 44.71], [-5.78, 0.32, 41.73], [-3.01, 8.62, 41.73], [-3.01, 8.62, 38.75], [-5.78, 0.32, 38.75], [-5.78, 0.32, 35.78], [-3.01, 8.62, 35.78], [-3.03, 8.67, 32.7], [-5.74, 0.28, 32.74], [-5.96, 0.59, 29.91], [-2.93, 8.57, 29.76], [-1.22, 5.07, 50.49], [-3.89, 5.78, 50.69], [-3.96, 5.91, 47.83], [-1.13, 4.87, 47.71], [-1.16, 4.93, 44.71], [-3.93, 5.85, 44.71], [-3.93, 5.85, 41.73], [-1.16, 4.93, 41.73], [-1.16, 4.93, 38.75], [-3.93, 5.85, 38.75], [-3.93, 5.85, 35.78], [-1.16, 4.93, 35.78], [-1.24, 5.07, 32.83], [-3.92, 5.82, 32.85], [-4.1, 6.06, 29.34], [-1.22, 4.95, 29.95]], "relaxed_positions_A": [[-2.29, 6.9, 6.94], [-0.36, 2.31, 6.91], [-8.83, 6.92, 6.91], [-9.23, 9.23, 8.61], [-9.23, 4.61, 8.6], [-6.92, 4.6, 10.26], [-2.3, 4.63, 10.26], [-2.31, 6.92, 11.88], [-2.31, 2.31, 11.88], [-9.23, 2.31, 13.51], [-9.23, 6.92, 13.51], [0.0, 0.0, 15.14], [0.0, 4.62, 15.14], [-6.92, 4.62, 16.77], [-2.31, 4.62, 16.77], [-6.92, 2.31, 18.4], [-2.31, 2.31, 18.4], [0.0, 2.31, 20.04], [0.0, 6.92, 20.04], [0.0, 0.0, 21.67], [0.0, 4.62, 21.67], [-6.95, 4.61, 23.31], [-2.29, 4.66, 23.29], [-6.93, 2.28, 24.93], [-6.92, 6.91, 24.98], [-0.04, 1.87, 26.55], [-9.22, 7.35, 26.69], [-9.17, 4.57, 27.26], [-6.9, 2.29, 6.94], [-4.98, 6.92, 6.91], [-4.21, 2.31, 6.91], [-4.61, 4.61, 8.61], [-4.61, 9.23, 8.6], [-2.3, 9.22, 10.26], [-6.92, 0.01, 10.26], [-6.92, 2.31, 11.88], [-6.92, 6.92, 11.88], [-4.62, 6.92, 13.51], [-4.62, 2.31, 13.51], [-4.62, 4.62, 15.14], [-4.62, 0.0, 15.14], [-2.31, 0.0, 16.77], [-6.92, 0.0, 16.77], [-2.31, 6.92, 18.4], [-6.92, 6.92, 18.4], [-4.62, 6.92, 20.04], [-4.62, 2.31, 20.04], [-4.62, 4.62, 21.67], [-4.62, 0.0, 21.67], [-2.32, 9.22, 23.3], [-6.9, 9.2, 23.3], [-2.29, 6.94, 25.0], [-2.33, 2.33, 24.89], [-4.59, 6.51, 26.67], [-4.62, 2.72, 26.56], [-4.63, 0.03, 27.37], [-8.64, 1.41, 50.54], [-2.08, 2.12, 50.75], [-2.14, 2.25, 47.89], [-8.55, 1.2, 47.77], [-8.57, 1.27, 44.76], [-2.11, 2.19, 44.76], [-2.11, 2.19, 41.79], [-8.57, 1.27, 41.79], [-8.57, 1.27, 38.81], [-2.11, 2.19, 38.81], [-2.11, 2.19, 35.83], [-8.57, 1.27, 35.83], [-8.63, 1.27, 32.73], [-2.12, 2.19, 32.78], [-2.23, 2.31, 29.98], [-8.59, 1.26, 29.93], [-4.94, 3.26, 50.54], [-7.61, 3.96, 50.75], [-7.68, 4.09, 47.89], [-4.85, 3.05, 47.77], [-4.88, 3.11, 44.76], [-7.65, 4.04, 44.76], [-7.65, 4.04, 41.79], [-4.88, 3.11, 41.79], [-4.88, 3.11, 38.81], [-7.65, 4.04, 38.81], [-7.65, 4.04, 35.83], [-4.88, 3.11, 35.83], [-4.93, 3.22, 32.78], [-7.69, 4.04, 32.74], [-7.71, 4.14, 29.92], [-4.92, 3.19, 30.0], [-6.79, 6.95, 50.54], [-0.23, 7.66, 50.75], [-0.3, 7.79, 47.89], [-6.7, 6.74, 47.77], [-6.73, 6.81, 44.76], [-0.27, 7.73, 44.76], [-0.27, 7.73, 41.79], [-6.73, 6.81, 41.79], [-6.73, 6.81, 38.81], [-0.27, 7.73, 38.81], [-0.27, 7.73, 35.83], [-6.73, 6.81, 35.83], [-6.76, 6.86, 32.73], [-0.27, 7.71, 32.85], [-0.28, 7.77, 29.57], [-6.76, 6.83, 29.9], [-3.1, 8.79, 50.54], [-5.77, 0.27, 50.75], [-5.84, 0.4, 47.89], [-3.01, 8.59, 47.77], [-3.04, 8.65, 44.76], [-5.81, 0.35, 44.76], [-5.81, 0.35, 41.79], [-3.04, 8.65, 41.79], [-3.04, 8.65, 38.81], [-5.81, 0.35, 38.81], [-5.81, 0.35, 35.83], [-3.04, 8.65, 35.83], [-3.04, 8.66, 32.79], [-5.78, 0.34, 32.76], [-5.97, 0.54, 29.96], [-2.95, 8.66, 29.79], [-1.25, 5.1, 50.54], [-3.92, 5.81, 50.75], [-3.99, 5.94, 47.89], [-1.16, 4.9, 47.77], [-1.19, 4.96, 44.76], [-3.96, 5.88, 44.76], [-3.96, 5.88, 41.79], [-1.19, 4.96, 41.79], [-1.19, 4.96, 38.81], [-3.96, 5.88, 38.81], [-3.96, 5.88, 35.83], [-1.19, 4.96, 35.83], [-1.27, 5.05, 32.86], [-3.98, 5.9, 32.86], [-4.11, 6.05, 29.47], [-1.32, 5.0, 29.89]], "largest_force_eV_per_A": 0.057}, "notes_on_the_results": {"warnings": ["InSb's bare levels, and so the dipole, are those of its partly filled plane, and may be far from a real surface's. So may the line-up, where the crystals hardly bond.", "r²SCAN inverts InSb's bands, at least with spin–orbit coupling, so its shifts are those of its p and s levels at Γ, which were told apart once beforehand. Its edges are less sure for that.", "In r²SCAN's narrower gaps the two crystals' bands overlap, so charge that passes between them may make the offsets too small.", "Alone, the slab of InSb has rearranged, moving an atom of In by 1.4 Å, much as in the joined cell. Its bare levels are that slab's, and the work is measured against it."]}, "run_times": ["structure search with the learned potential PET-MAD and D3 (136 atoms): 191 s on 16 vCPUs (AMD EPYC).", "r²SCAN+rVV10 potentials and edges of a bulk crystal in our DFT code, 2 runs (2 atoms): 3 to 5 s each on 16 vCPUs (AMD EPYC).", "HSE06 band edges of a bulk crystal in our DFT code, 2 runs (2 atoms): 5 to 6 s each on 16 vCPUs (AMD EPYC).", "r²SCAN+rVV10 relaxation of a slab in our DFT code, 5 runs (56 to 136 atoms): 93 to 1,468 s each on 16 vCPUs (AMD EPYC, Intel Xeon).", "r²SCAN+rVV10 single point of a slab in our DFT code, 5 runs (56 to 136 atoms): 34 to 202 s each on 16 vCPUs (AMD EPYC, Intel Xeon)."]}